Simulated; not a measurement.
{"series": "The size of an interstitial B in crystals with a gap, at the charge -1", "what_changes": "the host", "about": "These values are gathered from the members' own records, and the series may have further members that aren't given here. A pair of members is compared in the methods that have both. The methods disagree on it if two put it in opposite orders, each by more than any stated margin, and it's otherwise too close to tell if one is within that margin. Signs are counted likewise. A percentage is null where the mean size is within the margin. Agreement between methods doesn't show that they're right.", "quantities": [{"quantity": "the relaxation volume with the Fermi level tied to the valence band's edge, in Å³", "methods_and_checks": ["Plane-wave PAW DFT, from supercells' stresses, with each method on its own lattice. Against measurements, and as a share of their mean size, HSE06 missed the volumes of 12 dopants in Si, Ge, GaAs and diamond by 20% on average, the pressure shifts of 16 levels in Si, Ge, GaAs and InP by 19%, and the traceless dipoles of 6 defects in Si and diamond by 26%, with every clear sign right. Most of those levels' shifts are largely the band's own. No other host was checked, and so no oxide or nitride."], "members": [{"member": "SiGe ordered as zinc blende", "HSE06": 2.2, "DD-r²SCAN": 3.1, "r²SCAN": 3.0}, {"member": "monoclinic HfO2", "HSE06": 3.6, "DD-r²SCAN": 3.9, "r²SCAN": 4.2}, {"member": "silicon", "HSE06": 1.1, "DD-r²SCAN": 1.0, "r²SCAN": 0.7}, {"member": "α-quartz", "note": "At the charge -1 the added B has taken a site of O, and the atom between the sites is the O that it ousted. This volume may depend on the supercell."}]}]}